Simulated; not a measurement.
{"series": "Adsorption of the compounds SiX4 on Si(100)-(2×1), with one Cl on each dimer atom, beyond DFT", "what_changes": "the ligands", "about": "These values are gathered from the members' own records, and the series may have further members that aren't given here. A pair of members is compared in the methods that have both. The methods disagree on it if two put it in opposite orders, each by more than any stated margin, and it's otherwise too close to tell if one is within that margin. Signs are counted likewise. A percentage is null where the mean size is within the margin. Agreement between methods doesn't show that they're right.", "quantities": [{"quantity": "adsorption energy, in eV", "methods_and_checks": ["Plane-wave PAW DFT, with one adsorbate in a periodic slab's cell. A learned potential proposed the poses, r²SCAN+rVV10 relaxed the best, and the other functionals took its lowest structure, which they relaxed again on metals and left as it was elsewhere, so another form may be lower in them. Each value is for the lowest structure found in which the adsorbate stays whole, counted from the clean slab and the free adsorbate, and is negative for binding. A member that reacted in every start, or in effect in its lowest structure, is missing. Reactions weren't searched for and no barrier was calculated, so a member with no remark on a lower product may be only metastable too. Members can also differ in their cell, as each one's coverage shows, and unlike surfaces in their slab's thickness and in how fully they're ended. The methods beyond DFT are single points on r²SCAN+rVV10's structures. The RPA takes the whole slab and PBEsol's orbitals, and rSE adds renormalised single excitations. A CCSD(T)-corrected value is RPA+rSE's on the slab, or failing that r²SCAN+rVV10's, plus CCSD(T)'s difference from it on a capped cluster."], "members": [{"member": "SiH4", "note": "0.8 per nm²; no bond to the surface; in r²SCAN+rVV10 its class is unchecked against measurements; in CCSD(T) its class is unchecked against measurements", "CCSD(T)-corrected": -0.15, "RPA+rSE": -0.14, "RPA": -0.11, "r²SCAN+rVV10": -0.13, "rev-vdW-DF2": -0.13, "RPBE-D3": -0.14, "HSE06-D3": -0.18, "ωB97M-V": -0.16}, {"member": "SiCl4", "note": "0.8 per nm²; no bond to the surface; in r²SCAN+rVV10 its class is unchecked against measurements; in CCSD(T) its class is unchecked against measurements", "CCSD(T)-corrected": -0.28, "RPA+rSE": -0.28, "RPA": -0.23, "r²SCAN+rVV10": -0.28, "rev-vdW-DF2": -0.26, "RPBE-D3": -0.25, "HSE06-D3": -0.36, "ωB97M-V": -0.32}], "agreement": {"margin": 0.05, "all methods": {"on_each_member's_sign": {"agree": 2, "disagree": 0}, "on_each_pair's_order": {"agree": 1, "disagree": 0}}, "RPA+rSE against CCSD(T)-corrected": {"on_each_member's_sign": {"agree": 2, "disagree": 0}, "on_each_pair's_order": {"agree": 1, "disagree": 0}, "mean_difference": 0.005, "mean_absolute_difference_as_percent_of_the_mean_size": 2.3, "mean_absolute_difference_in_changes_between_members_as_percent_of_their_mean_size": 7.7}, "RPA against CCSD(T)-corrected": {"on_each_member's_sign": {"agree": 2, "disagree": 0}, "on_each_pair's_order": {"agree": 1, "disagree": 0}, "mean_difference": 0.045, "mean_absolute_difference_as_percent_of_the_mean_size": 20.9, "mean_absolute_difference_in_changes_between_members_as_percent_of_their_mean_size": 7.7}, "r²SCAN+rVV10 against CCSD(T)-corrected": {"on_each_member's_sign": {"agree": 2, "disagree": 0}, "on_each_pair's_order": {"agree": 1, "disagree": 0}, "mean_difference": 0.01, "mean_absolute_difference_as_percent_of_the_mean_size": 4.7, "mean_absolute_difference_in_changes_between_members_as_percent_of_their_mean_size": 15.4}, "rev-vdW-DF2 against CCSD(T)-corrected": {"on_each_member's_sign": {"agree": 2, "disagree": 0}, "on_each_pair's_order": {"agree": 1, "disagree": 0}, "mean_difference": 0.02, "mean_absolute_difference_as_percent_of_the_mean_size": 9.3, "mean_absolute_difference_in_changes_between_members_as_percent_of_their_mean_size": 0.0}, "RPBE-D3 against CCSD(T)-corrected": {"on_each_member's_sign": {"agree": 2, "disagree": 0}, "on_each_pair's_order": {"agree": 1, "disagree": 0}, "mean_difference": 0.02, "mean_absolute_difference_as_percent_of_the_mean_size": 9.3, "mean_absolute_difference_in_changes_between_members_as_percent_of_their_mean_size": 15.4}, "HSE06-D3 against CCSD(T)-corrected": {"on_each_member's_sign": {"agree": 2, "disagree": 0}, "on_each_pair's_order": {"agree": 1, "disagree": 0}, "mean_difference": -0.055, "mean_absolute_difference_as_percent_of_the_mean_size": 25.6, "mean_absolute_difference_in_changes_between_members_as_percent_of_their_mean_size": 38.5}, "ωB97M-V against CCSD(T)-corrected": {"on_each_member's_sign": {"agree": 2, "disagree": 0}, "on_each_pair's_order": {"agree": 1, "disagree": 0}, "mean_difference": -0.025, "mean_absolute_difference_as_percent_of_the_mean_size": 11.6, "mean_absolute_difference_in_changes_between_members_as_percent_of_their_mean_size": 23.1}}}]}